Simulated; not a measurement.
{"series": "Ordered monolayers: R = undecyl; bare Ru(0001); 3.97 molecules per nm²", "what_changes": "the head", "about": "These values are gathered from the members' own records, and the series may have further members that aren't given here. A pair of members is compared in the methods that have both. The methods disagree on it if two put it in opposite orders, each by more than any stated margin, and it's otherwise too close to tell if one is within that margin. Signs are counted likewise. A percentage is null where the mean size is within the margin. Agreement between methods doesn't show that they're right.", "quantities": [{"quantity": "the energy of the equation, per molecule, in eV", "methods_and_checks": ["Plane-wave PAW DFT in VASP 6.6.1, at 0 K with no vibrations. rev-vdW-DF2 relaxed the structures, and r²SCAN+rVV10, optB88-vdW and BEEF-vdW are single points on those. These calculations missed our marks against measured monolayers, as their changes of work function are off by 69 to 87%, mostly too negative, and their energies are unchecked. A second, harder search of 55 random layers found a packing over 0.1 eV lower for 3 of them, by up to 0.3 eV (16%). It moved their changes of work function, which depend strongly on the packing, by about 0.14 eV (12%) on average, and by up to 1.6 eV."], "members": [{"member": "R–COOH → RCOO* + ½ H₂", "rev-vdW-DF2": -2.14, "r²SCAN+rVV10": -2.3, "optB88-vdW": -2.58, "BEEF-vdW": -1.63}, {"member": "R–PO(OH)₂ → RPO₃H* + ½ H₂", "rev-vdW-DF2": -2.88, "r²SCAN+rVV10": -3.18, "optB88-vdW": -3.32, "BEEF-vdW": -2.2}, {"member": "R–SH → RS* + ½ H₂", "rev-vdW-DF2": -3.03, "r²SCAN+rVV10": -3.22, "optB88-vdW": -3.27, "BEEF-vdW": -2.44}], "agreement": {"margin": 0.1, "all methods": {"on_each_member's_sign": {"agree": 3, "disagree": 0}, "on_each_pair's_order": {"agree": 2, "disagree": 0, "too_close_to_tell": 1}}, "r²SCAN+rVV10 against rev-vdW-DF2": {"on_each_member's_sign": {"agree": 3, "disagree": 0}, "on_each_pair's_order": {"agree": 2, "disagree": 0, "too_close_to_tell": 1}, "mean_difference": -0.217, "mean_absolute_difference_as_percent_of_the_mean_size": 8.1, "mean_absolute_difference_in_changes_between_members_as_percent_of_their_mean_size": 15.7}, "optB88-vdW against rev-vdW-DF2": {"on_each_member's_sign": {"agree": 3, "disagree": 0}, "on_each_pair's_order": {"agree": 2, "disagree": 0, "too_close_to_tell": 1}, "mean_difference": -0.373, "mean_absolute_difference_as_percent_of_the_mean_size": 13.9, "mean_absolute_difference_in_changes_between_members_as_percent_of_their_mean_size": 22.5}, "BEEF-vdW against rev-vdW-DF2": {"on_each_member's_sign": {"agree": 3, "disagree": 0}, "on_each_pair's_order": {"agree": 3, "disagree": 0}, "mean_difference": 0.593, "mean_absolute_difference_as_percent_of_the_mean_size": 22.1, "mean_absolute_difference_in_changes_between_members_as_percent_of_their_mean_size": 19.1}}}, {"quantity": "the change of work function, in eV", "methods_and_checks": ["Plane-wave PAW DFT in VASP 6.6.1, at 0 K with no vibrations. rev-vdW-DF2 relaxed the structures, and r²SCAN+rVV10, optB88-vdW and BEEF-vdW are single points on those. These calculations missed our marks against measured monolayers, as their changes of work function are off by 69 to 87%, mostly too negative, and their energies are unchecked. A second, harder search of 55 random layers found a packing over 0.1 eV lower for 3 of them, by up to 0.3 eV (16%). It moved their changes of work function, which depend strongly on the packing, by about 0.14 eV (12%) on average, and by up to 1.6 eV."], "members": [{"member": "R–COOH → RCOO* + ½ H₂", "rev-vdW-DF2": -1.51, "r²SCAN+rVV10": -1.53, "optB88-vdW": -1.46, "BEEF-vdW": -1.34}, {"member": "R–PO(OH)₂ → RPO₃H* + ½ H₂", "rev-vdW-DF2": -2.51, "r²SCAN+rVV10": -2.49, "optB88-vdW": -2.46, "BEEF-vdW": -2.3}, {"member": "R–SH → RS* + ½ H₂", "rev-vdW-DF2": -2.16, "r²SCAN+rVV10": -2.17, "optB88-vdW": -2.12, "BEEF-vdW": -1.97}], "agreement": {"margin": 0.3, "all methods": {"on_each_member's_sign": {"agree": 3, "disagree": 0}, "on_each_pair's_order": {"agree": 3, "disagree": 0}}, "r²SCAN+rVV10 against rev-vdW-DF2": {"on_each_member's_sign": {"agree": 3, "disagree": 0}, "on_each_pair's_order": {"agree": 3, "disagree": 0}, "mean_difference": -0.00333, "mean_absolute_difference_as_percent_of_the_mean_size": 0.8, "mean_absolute_difference_in_changes_between_members_as_percent_of_their_mean_size": 4.0}, "optB88-vdW against rev-vdW-DF2": {"on_each_member's_sign": {"agree": 3, "disagree": 0}, "on_each_pair's_order": {"agree": 3, "disagree": 0}, "mean_difference": 0.0467, "mean_absolute_difference_as_percent_of_the_mean_size": 2.3, "mean_absolute_difference_in_changes_between_members_as_percent_of_their_mean_size": 1.0}, "BEEF-vdW against rev-vdW-DF2": {"on_each_member's_sign": {"agree": 3, "disagree": 0}, "on_each_pair's_order": {"agree": 3, "disagree": 0}, "mean_difference": 0.19, "mean_absolute_difference_as_percent_of_the_mean_size": 9.2, "mean_absolute_difference_in_changes_between_members_as_percent_of_their_mean_size": 4.0}}}]}